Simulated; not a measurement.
{"material": "amorphous Si₈₀Y₂₀ oxide", "family": "silicate, aluminate and oxynitride glasses", "design": {"Al": 0, "Mg": 0, "Sr": 0, "La": 0, "Y": 20, "Sc": 0, "Ta": 0, "Ti": 0, "nitrogen": 0}, "nominal_atomic_percent": {"Si": 27.59, "Y": 6.9, "O": 65.52}, "method": "One small cell of this glass, which a learned potential quenched from the melt. r²SCAN in the DFT code relaxed the atoms without spin, in a cell whose volume the potential had set, and HSE06 was run on the result. A gap lies between a cell's highest filled and lowest empty levels at Γ, so tail and defect states count. The formation energy is from the elements' crystals and O₂ and N₂ molecules, with no correction. The quench is many orders of magnitude faster than any real melt's, and the glass has no hydrogen or pores, so a deposited film may be denser or lighter. This composition may crystallise or unmix when it is really melted.", "check_against_measurements": "None of these values has been checked against measurements.", "atoms_in_the_cell": {"O": 53, "Si": 22, "Y": 6}, "shows_crystalline_order": false, "formation_energy_ev_per_atom": -3.105, "r2scan_gap_ev": 4.893, "hse06_gap_ev": 5.95, "relaxation": {"converged": true, "steps": 8, "energy_change_ev": -0.082, "largest_force_left_ev_per_angstrom": 0.017}, "structure_from_the_learned_potential": {"cubic_cell_side_angstrom": 10.605, "positions_angstrom": {"O": [[2.155, 9.086, 1.073], [8.901, 10.404, 3.91], [0.49, 9.289, 6.028], [3.955, 0.733, 1.021], [6.968, 9.927, 2.116], [7.972, 6.488, 1.129], [2.059, 6.381, 0.63], [9.288, 2.341, 6.005], [1.167, 1.866, 9.481], [9.174, 8.419, 2.34], [3.42, 7.932, 9.584], [5.373, 3.976, 4.833], [1.145, 5.961, 8.813], [2.512, 7.301, 4.469], [7.337, 8.347, 4.235], [0.225, 0.187, 2.064], [0.5, 4.252, 0.095], [7.01, 4.087, 7.047], [4.903, 8.24, 5.03], [9.403, 4.996, 7.851], [3.883, 2.315, 6.181], [3.722, 2.314, 3.416], [8.001, 3.917, 0.878], [3.558, 10.44, 8.924], [1.624, 0.792, 6.931], [3.624, 5.017, 2.377], [5.848, 10.165, 10.248], [10.219, 7.523, 0.169], [0.81, 5.797, 6.288], [5.786, 6.466, 3.215], [4.259, 7.438, 1.409], [9.813, 2.032, 0.443], [8.02, 4.171, 4.591], [6.586, 6.195, 5.611], [4.635, 2.041, 9.63], [0.781, 0.819, 4.387], [7.215, 1.525, 0.598], [2.763, 9.909, 4.819], [2.648, 4.275, 4.976], [1.228, 3.368, 7.156], [1.814, 2.38, 1.415], [0.168, 4.023, 4.631], [10.357, 6.111, 2.472], [5.682, 5.147, 0.931], [9.444, 2.263, 3.315], [9.753, 10.273, 8.159], [1.281, 9.064, 8.657], [8.357, 2.898, 9.06], [9.982, 7.568, 7.624], [7.241, 5.279, 9.407], [8.5, 9.945, 10.565], [2.957, 4.206, 9.911], [3.207, 8.501, 6.962]], "Si": [[1.241, 4.279, 5.855], [4.816, 6.048, 2.022], [7.156, 10.474, 0.574], [10.068, 0.767, 3.359], [7.247, 5.26, 0.431], [8.334, 2.559, 0.113], [1.703, 5.209, 10.123], [3.321, 8.384, 5.308], [2.928, 7.787, 0.537], [0.009, 6.084, 7.684], [0.73, 2.632, 0.247], [10.604, 9.062, 7.569], [2.911, 8.981, 8.473], [7.979, 4.354, 8.302], [4.535, 0.493, 10.13], [9.327, 3.195, 4.66], [6.137, 7.321, 4.536], [8.061, 9.25, 3.132], [9.488, 7.031, 1.502], [6.723, 4.571, 5.503], [3.948, 3.134, 4.815], [1.438, 10.545, 5.604]], "Y": [[10.556, 9.593, 0.14], [3.932, 3.104, 1.081], [2.988, 2.261, 8.098], [1.666, 5.765, 3.247], [10.25, 1.749, 7.77], [2.45, 0.445, 2.535]]}}, "structure_relaxed_by_dft": {"cubic_cell_side_angstrom": 10.605, "positions_angstrom": {"O": [[2.115, 9.079, 1.069], [8.896, 10.405, 3.896], [0.521, 9.244, 6.006], [3.939, 0.712, 1.04], [6.977, 9.912, 2.094], [7.99, 6.506, 1.149], [2.055, 6.374, 0.626], [9.292, 2.312, 6.001], [1.143, 1.845, 9.512], [9.216, 8.462, 2.283], [3.435, 7.924, 9.595], [5.374, 3.968, 4.85], [1.161, 5.929, 8.794], [2.557, 7.323, 4.475], [7.379, 8.308, 4.194], [0.23, 0.212, 2.052], [0.479, 4.256, 0.083], [7.004, 4.106, 7.055], [4.949, 8.271, 5.04], [9.403, 4.999, 7.84], [3.88, 2.317, 6.187], [3.716, 2.325, 3.426], [7.934, 3.929, 0.899], [3.548, 10.439, 8.947], [1.611, 0.754, 6.943], [3.617, 5.026, 2.362], [5.828, 10.154, 10.262], [10.222, 7.52, 0.137], [0.824, 5.779, 6.277], [5.753, 6.473, 3.219], [4.212, 7.48, 1.45], [9.785, 2.063, 0.467], [8.023, 4.163, 4.602], [6.597, 6.199, 5.599], [4.616, 2.032, 9.662], [0.786, 0.784, 4.394], [7.187, 1.523, 0.582], [2.794, 9.919, 4.826], [2.646, 4.279, 4.986], [1.221, 3.343, 7.157], [1.792, 2.405, 1.432], [0.165, 4.012, 4.639], [10.38, 6.125, 2.46], [5.668, 5.23, 0.903], [9.455, 2.256, 3.332], [9.782, 10.232, 8.148], [1.305, 9.026, 8.632], [8.357, 2.932, 9.075], [9.992, 7.55, 7.612], [7.267, 5.319, 9.412], [8.491, 9.972, 10.531], [2.935, 4.182, 9.932], [3.248, 8.516, 6.966]], "Si": [[1.244, 4.253, 5.862], [4.79, 6.079, 2.015], [7.154, 10.47, 0.559], [10.073, 0.758, 3.363], [7.24, 5.306, 0.434], [8.304, 2.58, 0.126], [1.693, 5.202, 10.127], [3.364, 8.401, 5.32], [2.906, 7.788, 0.532], [0.02, 6.07, 7.669], [0.705, 2.641, 0.254], [0.026, 9.031, 7.548], [2.931, 8.973, 8.48], [7.978, 4.38, 8.305], [4.525, 0.49, 10.149], [9.324, 3.187, 4.672], [6.155, 7.326, 4.526], [8.079, 9.251, 3.1], [9.513, 7.049, 1.489], [6.726, 4.574, 5.504], [3.945, 3.131, 4.823], [1.451, 10.519, 5.609]], "Y": [[10.536, 9.594, 0.097], [3.919, 3.103, 1.078], [2.982, 2.229, 8.097], [1.67, 5.774, 3.288], [10.229, 1.727, 7.787], [2.435, 0.436, 2.532]]}}, "run_times": ["a learned potential's quench at 7 K/ps in LAMMPS, 4 melts to a run, 4 runs (400 to 403 atoms): 2,916 to 3,119 s each on 4 vCPUs (Intel Xeon).", "a learned potential's quench of 6 small cells in LAMMPS (81 atoms): 240 s on 4 vCPUs (AMD EPYC).", "r²SCAN relaxation, 6 runs (79 to 81 atoms): 43 to 72 s each on 16 vCPUs (AMD EPYC, Intel Xeon).", "r²SCAN single point, 6 runs (79 to 81 atoms): 6 to 17 s each on 16 vCPUs (AMD EPYC, Intel Xeon).", "HSE06 single point, 6 runs (79 to 81 atoms): 13 to 29 s each on 16 vCPUs (AMD EPYC, Intel Xeon)."]}